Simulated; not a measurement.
{"material": "Cmc2₁ SrBi₂Ta₂O₉(100) on Pnma Sb₂S₃(100)", "family": "junctions of semiconductors and insulators", "design": {"substrate": "Sb2S3", "film": "SrBi2Ta2O9", "fit": 1}, "method": "One abrupt interface between two stoichiometric slabs in vacuum, at 0 K, with the film strained to the substrate. Indices are on the axes of each space group's standard setting. Each crystal was relaxed beforehand in r²SCAN+rVV10 in VASP. The learned potential PET-MAD ranked its faces and endings, and with D3 chose the arrangement, and but for magnetic metals and some other magnets set the film's thinning and inner displacements and each slab's far face, which DFT holds as they are. r²SCAN+rVV10 in our DFT code (PAW, 480 eV, dipole correction) relaxed up to 6 Å on each side of the interface, and the same atoms of each slab alone, for up to three pairs of endings. The values are those of the pair with the highest work of separation less the cost of its two cuts, which is the potential's less what the bare slabs gain in DFT. Band edges are those of the unstrained bulk crystals in HSE06, plus any spin–orbit shift from r²SCAN in VASP, lined up by the atoms' potentials in each slab's middle, and followed to the interface along any field there.", "check_against_measurements": {"summary": "The valence offsets were compared with published measurements on 103 pairs, whatever face was measured, and the conduction offsets on 40, many of them derived from measured gaps. They were 0.91 and 0.93 eV off (root mean square). Half of the valence offsets were within 0.38 eV, but 19 missed by over 1 eV, and the worst by 3.9 eV. Sorted afterwards, those with a face that is said to be made neutral by a partly filled plane, or with a warning of a field, did no better than predicting no change, and those with a gap of over 6 eV were about 1.2 eV off. The work and the dipole are unchecked. About a fifth of the library was added after this comparison: most of its magnets, ordered alloys and semimetals, every crystal of over 24 atoms, and those with Pr, Nd or a noble gas.", "properties": {"valence offset": {"bar": "missed, with a mean error in a change of 0.92 eV, against a bar of 0.35 and 1.76 for predicting no change", "least_change_taken_as_resolved": "0.95 eV"}, "conduction offset": {"bar": "missed, with a mean error in a change of 0.70 eV, against a bar of 0.35 and 1.42 for predicting no change", "least_change_taken_as_resolved": "0.95 eV"}}}, "known_limit": "Our DFT code often warns that a k-mesh, which is shifted off Γ, lacks the crystal's symmetry. For 107 bulk crystals with that warning, the HSE06 gaps were within 0.1 eV of VASP's. Its effect on the slabs is untested.", "warnings": ["Only those faces of SrBi₂Ta₂O₉ that have small cells were tried, so it may have one of lower energy.", "Nothing tests how far the two crystals would react in time, or whether this interface could be grown. Other faces, endings or oxygen contents can give very different values."], "caution": "Some of these results are doubtful; see the notes after them.", "substrate": {"formula": "Sb2S3", "space_group": "Pnma", "lattice_lengths_A": [11.443, 3.839, 11.22], "face": "(100)", "cells_in_the_ending": 1, "outer_planes_before_relaxing": "S, SbS at 0.8 Å, SbS at 1.9 Å, SbS at 2.8 Å", "on_the_relaxed_bare_face": "each element's outermost atom lies at a depth of 0.0 Å for S and 0.7 Å for Sb", "hse06_gap_eV": 1.78, "r2scan_rvv10_gap_without_spin_orbit_coupling_eV": 1.47, "spin_orbit_coupling_included": true, "bare_ionisation_energy_eV": 5.78, "bare_electron_affinity_eV": 4.0}, "film": {"formula": "SrBi2Ta2O9", "space_group": "Cmc2_1", "lattice_lengths_A": [24.755, 5.533, 5.518], "face": "(100)", "cells_in_the_ending": 1, "outer_planes_before_relaxing": "O₂, Bi₂ at 1.3 Å, O₂ at 2.3 Å (the cut goes through a plane of O₄, and leaves it partly filled, with O₂)", "on_the_relaxed_bare_face": "each element's outermost atom lies at a depth of 0.0 Å for O, 0.2 Å for Bi, 4.3 Å for Ta and 6.5 Å for Sr", "note": "The lattice lengths are the unstrained crystal's, and the bare levels the strained film's.", "hse06_gap_eV": 3.74, "r2scan_rvv10_gap_without_spin_orbit_coupling_eV": 2.9, "spin_orbit_coupling_included": true, "bare_ionisation_energy_eV": 7.32, "bare_electron_affinity_eV": 3.58}, "fit": "3 cells of SrBi₂Ta₂O₉(100) on 2 of Sb₂S₃(100), with [01-1] along [010], in 86.1 Å² and 248 atoms; the film is strained by −1.7% and −4.3% in the plane and +2.8% along its normal", "values": {"valence_offset_eV": -1.66, "conduction_offset_eV": 0.29, "work_of_separation_J_per_m2": 0.42, "shortest_distance_across_A": 2.14, "interface_dipole_eV": -0.12, "alignment": "straddling (type I), with the lower conduction edge in Sb₂S₃ and the higher valence edge in Sb₂S₃"}, "standard_errors": {}, "definitions": {"valence_offset_eV": "The film's valence edge less the substrate's.", "conduction_offset_eV": "The film's conduction edge less the substrate's.", "work_of_separation_J_per_m2": "The energy to part the interface into two relaxed slabs, with the film still strained.", "shortest_distance_across_A": "The shortest distance between an atom of the substrate and one of the film.", "interface_dipole_eV": "How far joining raises the film's levels against the substrate's, from where a common vacuum level puts them."}, "search": ["the learned potential PET-MAD, with D3's dispersion, relaxed 32 placings, and has a work of separation of 0.45 J/m² for this one", "Sb₂S₃ ends, before relaxing and in one cell of its face, in S, SbS at 0.8 Å, SbS at 1.9 Å, SbS at 2.8 Å", "SrBi₂Ta₂O₉ ends, before relaxing and in one cell of its face, in O₂, Bi₂ at 1.3 Å, O₂ at 2.3 Å (the cut goes through a plane of O₄, and leaves it partly filled, with O₂)"], "other_endings": [], "bonding": "shortest distance across 2.14 Å (O–Sb, the film's atom first); contacts within 1.17 times their covalent radii and 0.7 Å of both atoms' shortest: O–Sb 1.2 per nm² at 2.14 Å, Bi–S 2.3 per nm² at 2.63–2.93 Å", "structure": {"cell_A": [[-7.678, 0.0, 0.0], [-3.839, -11.22, 0.0], [0.0, 0.0, 64.0]], "symbols": "S Sb S S Sb Sb S S Sb S S Sb S S Sb Sb S S Sb S S Sb S S Sb Sb S S Sb S S Sb S S Sb Sb S S Sb S S Sb S S Sb Sb S S Sb S S Sb S S Sb Sb S S Sb S S Sb S S Sb Sb S S Sb S S Sb S S Sb Sb S S Sb S O O Bi Bi O O Ta Ta O O O O Sr Sr O O O O O O Ta Ta O O Bi Bi O O O O Bi Bi O O Ta Ta O O O O Sr Sr O O O O Ta Ta O O O O Bi Bi O O O O Bi Bi O O Ta Ta O O O O Sr Sr O O O O O O Ta Ta O O Bi Bi O O O O Bi Bi O O Ta Ta O O O O Sr Sr O O O O Ta Ta O O O O Bi Bi O O O O Bi Bi O O Ta Ta O O O O Sr Sr O O O O O O Ta Ta O O Bi Bi O O O O Bi Bi O O Ta Ta O O O O Sr Sr O O O O Ta Ta O O O O Bi Bi O O", "substrate_atoms": 80, "positions_from_the_learned_potential_A": [[-6.73, -9.14, 7.34], [-4.81, -10.79, 8.03], [-4.81, -6.27, 8.09], [-6.72, -1.45, 9.16], [-6.73, -7.39, 9.27], [-4.8, -3.62, 10.02], [-4.8, -9.91, 10.3], [-6.72, -4.97, 11.06], [-6.73, -0.42, 11.4], [-4.8, -2.2, 12.07], [-6.72, -7.75, 13.08], [-4.8, -6.0, 13.73], [-4.8, -10.54, 14.0], [-6.72, -4.24, 14.85], [-6.72, -9.27, 15.09], [-4.8, -1.95, 15.75], [-4.8, -6.98, 15.99], [-6.72, -0.68, 16.84], [-6.72, -5.22, 17.11], [-4.8, -3.47, 17.77], [-6.72, -9.08, 18.8], [-4.8, -10.83, 19.45], [-4.8, -6.29, 19.72], [-6.72, -1.37, 20.57], [-6.72, -7.56, 20.81], [-4.8, -3.66, 21.47], [-4.8, -9.85, 21.71], [-6.72, -4.93, 22.56], [-6.72, -0.39, 22.84], [-4.8, -2.14, 23.49], [-6.67, -7.79, 24.45], [-4.77, -5.96, 25.19], [-4.74, -10.61, 25.52], [-6.78, -4.32, 26.32], [-6.75, -8.95, 26.57], [-4.76, -1.55, 27.0], [-4.88, -7.09, 27.42], [-6.67, -0.67, 28.36], [-6.7, -5.39, 28.52], [-4.83, -3.57, 28.99], [-10.57, -9.14, 7.34], [-8.65, -10.79, 8.03], [-8.65, -6.27, 8.09], [-2.88, -1.45, 9.16], [-2.89, -7.39, 9.27], [-8.64, -3.62, 10.02], [-8.64, -9.91, 10.3], [-2.88, -4.97, 11.06], [-2.89, -0.42, 11.4], [-0.97, -2.2, 12.07], [-2.88, -7.75, 13.08], [-8.64, -6.0, 13.73], [-8.64, -10.54, 14.0], [-2.88, -4.24, 14.85], [-10.56, -9.27, 15.09], [-0.96, -1.95, 15.75], [-8.64, -6.98, 15.99], [-2.88, -0.68, 16.84], [-2.88, -5.22, 17.11], [-8.64, -3.47, 17.77], [-10.56, -9.08, 18.8], [-8.64, -10.83, 19.45], [-8.64, -6.29, 19.72], [-2.88, -1.37, 20.57], [-2.88, -7.56, 20.81], [-8.64, -3.66, 21.47], [-8.64, -9.85, 21.71], [-2.88, -4.93, 22.56], [-2.88, -0.39, 22.84], [-0.96, -2.14, 23.49], [-2.93, -7.79, 24.54], [-8.74, -5.85, 25.23], [-8.68, -10.53, 25.5], [-2.85, -4.4, 26.35], [-10.55, -9.2, 26.57], [-0.97, -1.46, 27.01], [-8.58, -7.14, 27.37], [-2.91, -0.64, 28.43], [-2.93, -5.21, 29.03], [-8.67, -3.57, 29.14], [-8.9, -10.92, 56.64], [-2.55, -0.98, 56.66], [-4.27, -8.76, 55.6], [-0.99, -1.73, 55.56], [-10.15, -10.14, 54.23], [-7.18, -3.56, 54.23], [-10.56, -10.57, 52.44], [-6.77, -3.12, 52.45], [-4.87, -10.24, 52.5], [-7.17, -1.21, 52.54], [-8.72, -10.79, 51.98], [-2.75, -1.21, 51.91], [-0.95, -1.31, 50.28], [-4.75, -1.29, 50.28], [-6.66, -2.92, 50.28], [-10.75, -10.74, 50.28], [-2.72, -1.22, 48.53], [-8.71, -10.84, 48.44], [-7.2, -1.23, 48.11], [-4.87, -10.22, 48.13], [-6.74, -3.11, 48.09], [-10.57, -10.59, 48.09], [-6.95, -3.32, 46.23], [-10.43, -10.36, 46.23], [-0.82, -1.47, 45.18], [-4.49, -8.82, 45.23], [-6.63, -1.38, 43.94], [-4.65, -10.69, 43.92], [-2.73, -1.34, 43.92], [-8.55, -10.73, 43.9], [-6.41, -10.7, 42.6], [-10.42, -10.82, 42.65], [-0.84, -1.0, 41.6], [-5.03, -1.45, 41.61], [-0.98, -1.24, 39.74], [-4.82, -1.23, 39.74], [-2.95, -0.87, 39.71], [-9.13, -10.58, 39.74], [-6.79, -1.49, 39.4], [-4.63, -10.57, 39.31], [-10.55, -10.66, 37.56], [-6.67, -3.16, 37.56], [-4.74, -1.05, 37.56], [-1.15, -1.39, 37.56], [-4.62, -10.56, 35.87], [-6.79, -1.47, 35.77], [-4.82, -1.24, 35.36], [-0.99, -1.23, 35.42], [-9.14, -10.57, 35.31], [-2.94, -0.86, 35.44], [-5.0, -1.56, 33.55], [-0.73, -0.98, 33.54], [-6.83, -0.09, 32.42], [-6.14, -9.99, 31.92], [-4.41, -10.63, 31.04], [-6.74, -1.95, 31.45], [-5.06, -7.18, 56.64], [-10.23, -8.46, 56.66], [-8.11, -5.02, 55.6], [-8.67, -9.21, 55.56], [-6.31, -6.4, 54.23], [-7.18, -11.04, 54.23], [-6.72, -6.83, 52.44], [-6.77, -10.6, 52.45], [-8.71, -6.5, 52.5], [-7.17, -8.69, 52.54], [-4.88, -7.05, 51.98], [-10.43, -8.69, 51.91], [-8.63, -8.79, 50.28], [-4.75, -8.77, 50.28], [-6.66, -10.4, 50.28], [-6.91, -7.0, 50.28], [-10.39, -8.7, 48.53], [-4.87, -7.1, 48.44], [-7.2, -8.71, 48.11], [-8.7, -6.48, 48.13], [-6.74, -10.59, 48.09], [-6.74, -6.85, 48.09], [-6.95, -10.8, 46.23], [-6.6, -6.62, 46.23], [-8.5, -8.95, 45.18], [-8.33, -5.08, 45.23], [-6.63, -8.86, 43.94], [-8.49, -6.95, 43.92], [-10.41, -8.82, 43.92], [-4.71, -6.99, 43.9], [-2.57, -6.96, 42.6], [-6.58, -7.08, 42.65], [-8.52, -8.48, 41.6], [-5.03, -8.93, 41.61], [-8.66, -8.72, 39.74], [-4.82, -8.71, 39.74], [-2.95, -8.35, 39.71], [-5.29, -6.84, 39.74], [-6.79, -8.97, 39.4], [-8.47, -6.83, 39.31], [-6.71, -6.92, 37.56], [-6.67, -10.64, 37.56], [-4.74, -8.53, 37.56], [-8.83, -8.87, 37.56], [-8.47, -6.83, 35.84], [-6.8, -8.98, 35.73], [-4.84, -8.72, 35.37], [-8.66, -8.71, 35.32], [-5.3, -6.84, 35.38], [-2.96, -8.33, 35.39], [-5.02, -9.08, 33.53], [-8.43, -8.36, 33.5], [-6.99, -6.78, 32.47], [-2.67, -6.5, 32.49], [-8.67, -6.54, 31.23], [-6.17, -8.11, 31.05], [-1.22, -3.44, 56.64], [-6.39, -4.72, 56.66], [-4.27, -1.28, 55.6], [-4.83, -5.47, 55.56], [-2.47, -2.66, 54.23], [-3.34, -7.3, 54.23], [-2.88, -3.09, 52.44], [-2.93, -6.86, 52.45], [-4.87, -2.76, 52.5], [-3.33, -4.95, 52.54], [-8.72, -3.31, 51.98], [-6.59, -4.95, 51.91], [-4.79, -5.05, 50.28], [-8.59, -5.03, 50.28], [-2.82, -6.66, 50.28], [-3.07, -3.26, 50.28], [-6.55, -4.96, 48.53], [-8.71, -3.36, 48.44], [-3.36, -4.97, 48.11], [-4.87, -2.74, 48.13], [-2.9, -6.85, 48.09], [-2.9, -3.11, 48.09], [-3.11, -7.06, 46.23], [-2.76, -2.88, 46.23], [-4.66, -5.21, 45.18], [-4.49, -1.34, 45.23], [-2.79, -5.12, 43.94], [-4.65, -3.21, 43.92], [-6.57, -5.08, 43.92], [-8.55, -3.25, 43.9], [-6.41, -3.22, 42.6], [-2.74, -3.34, 42.65], [-4.68, -4.74, 41.6], [-8.87, -5.19, 41.61], [-4.82, -4.98, 39.74], [-8.66, -4.97, 39.74], [-6.79, -4.61, 39.71], [-1.45, -3.1, 39.74], [-2.95, -5.23, 39.4], [-4.63, -3.09, 39.31], [-2.87, -3.18, 37.56], [-2.83, -6.9, 37.56], [-8.58, -4.79, 37.56], [-4.99, -5.13, 37.56], [-4.64, -3.09, 35.86], [-2.96, -5.23, 35.8], [-8.68, -4.96, 35.47], [-4.82, -4.97, 35.4], [-1.45, -3.08, 35.4], [-6.8, -4.61, 35.39], [-9.01, -5.23, 33.58], [-4.52, -4.79, 33.56], [-4.82, -3.32, 31.91], [-8.31, -3.35, 31.73], [-6.59, -4.57, 31.67], [-3.27, -4.97, 31.13]], "relaxed_positions_A": [[-6.73, -9.14, 7.34], [-4.81, -10.79, 8.03], [-4.81, -6.27, 8.09], [-6.72, -1.45, 9.16], [-6.73, -7.39, 9.27], [-4.8, -3.62, 10.02], [-4.8, -9.91, 10.3], [-6.72, -4.97, 11.06], [-6.73, -0.42, 11.4], [-4.8, -2.2, 12.07], [-6.72, -7.75, 13.08], [-4.8, -6.0, 13.73], [-4.8, -10.54, 14.0], [-6.72, -4.24, 14.85], [-6.72, -9.27, 15.09], [-4.8, -1.95, 15.75], [-4.8, -6.98, 15.99], [-6.72, -0.68, 16.84], [-6.72, -5.22, 17.11], [-4.8, -3.47, 17.77], [-6.72, -9.08, 18.8], [-4.8, -10.83, 19.45], [-4.8, -6.29, 19.72], [-6.72, -1.37, 20.57], [-6.72, -7.56, 20.81], [-4.8, -3.66, 21.47], [-4.8, -9.85, 21.71], [-6.72, -4.93, 22.56], [-6.72, -0.39, 22.84], [-4.8, -2.14, 23.49], [-6.67, -7.81, 24.45], [-4.77, -5.97, 25.16], [-4.75, -10.63, 25.51], [-6.77, -4.33, 26.32], [-6.76, -8.97, 26.57], [-4.76, -1.6, 27.05], [-4.88, -7.08, 27.4], [-6.67, -0.66, 28.38], [-6.69, -5.42, 28.51], [-4.83, -3.55, 29.01], [-10.57, -9.14, 7.34], [-8.65, -10.79, 8.03], [-8.65, -6.27, 8.09], [-2.88, -1.45, 9.16], [-2.89, -7.39, 9.27], [-8.64, -3.62, 10.02], [-8.64, -9.91, 10.3], [-2.88, -4.97, 11.06], [-2.89, -0.42, 11.4], [-0.97, -2.2, 12.07], [-2.88, -7.75, 13.08], [-8.64, -6.0, 13.73], [-8.64, -10.54, 14.0], [-2.88, -4.24, 14.85], [-10.56, -9.27, 15.09], [-0.96, -1.95, 15.75], [-8.64, -6.98, 15.99], [-2.88, -0.68, 16.84], [-2.88, -5.22, 17.11], [-8.64, -3.47, 17.77], [-10.56, -9.08, 18.8], [-8.64, -10.83, 19.45], [-8.64, -6.29, 19.72], [-2.88, -1.37, 20.57], [-2.88, -7.56, 20.81], [-8.64, -3.66, 21.47], [-8.64, -9.85, 21.71], [-2.88, -4.93, 22.56], [-2.88, -0.39, 22.84], [-0.96, -2.14, 23.49], [-2.93, -7.8, 24.54], [-8.74, -5.85, 25.22], [-8.67, -10.55, 25.5], [-2.86, -4.42, 26.36], [-10.55, -9.24, 26.56], [-0.98, -1.48, 27.06], [-8.57, -7.14, 27.37], [-2.91, -0.61, 28.46], [-2.92, -5.18, 29.03], [-8.66, -3.55, 29.15], [-8.9, -10.91, 56.65], [-2.55, -0.97, 56.66], [-4.27, -8.75, 55.61], [-0.99, -1.72, 55.57], [-10.15, -10.14, 54.24], [-7.18, -3.55, 54.24], [-10.56, -10.56, 52.45], [-6.77, -3.11, 52.46], [-4.87, -10.24, 52.51], [-7.17, -1.21, 52.55], [-8.72, -10.78, 51.99], [-2.75, -1.2, 51.92], [-0.95, -1.3, 50.29], [-4.75, -1.28, 50.29], [-6.66, -2.91, 50.29], [-10.75, -10.73, 50.29], [-2.71, -1.22, 48.54], [-8.71, -10.83, 48.45], [-7.2, -1.22, 48.11], [-4.87, -10.21, 48.14], [-6.74, -3.1, 48.1], [-10.57, -10.58, 48.1], [-6.95, -3.31, 46.24], [-10.43, -10.35, 46.24], [-0.82, -1.46, 45.19], [-4.49, -8.81, 45.24], [-6.62, -1.37, 43.94], [-4.65, -10.68, 43.93], [-2.73, -1.33, 43.93], [-8.55, -10.72, 43.91], [-6.41, -10.69, 42.61], [-10.42, -10.81, 42.66], [-0.84, -0.99, 41.61], [-5.03, -1.44, 41.62], [-0.98, -1.23, 39.75], [-4.82, -1.23, 39.75], [-2.95, -0.86, 39.72], [-9.13, -10.57, 39.75], [-6.79, -1.49, 39.41], [-4.63, -10.56, 39.31], [-10.55, -10.65, 37.57], [-6.67, -3.15, 37.57], [-4.74, -1.04, 37.57], [-1.15, -1.38, 37.57], [-4.61, -10.56, 35.87], [-6.79, -1.48, 35.77], [-4.82, -1.23, 35.37], [-0.98, -1.22, 35.42], [-9.15, -10.56, 35.32], [-2.94, -0.85, 35.45], [-5.01, -1.56, 33.56], [-0.71, -0.97, 33.54], [-6.82, -0.06, 32.41], [-6.16, -9.98, 31.94], [-4.43, -10.63, 31.05], [-6.73, -1.91, 31.44], [-5.06, -7.17, 56.65], [-10.23, -8.45, 56.66], [-8.11, -5.01, 55.61], [-8.66, -9.2, 55.57], [-6.31, -6.4, 54.24], [-7.18, -11.03, 54.24], [-6.72, -6.82, 52.45], [-6.77, -10.59, 52.46], [-8.71, -6.5, 52.51], [-7.17, -8.69, 52.55], [-4.88, -7.04, 51.99], [-10.43, -8.68, 51.92], [-8.63, -8.78, 50.29], [-4.75, -8.76, 50.29], [-6.66, -10.39, 50.29], [-6.91, -6.99, 50.29], [-10.39, -8.7, 48.54], [-4.87, -7.09, 48.45], [-7.2, -8.7, 48.11], [-8.7, -6.47, 48.14], [-6.74, -10.58, 48.1], [-6.73, -6.84, 48.1], [-6.95, -10.79, 46.24], [-6.59, -6.61, 46.24], [-8.5, -8.94, 45.19], [-8.33, -5.07, 45.24], [-6.62, -8.85, 43.94], [-8.49, -6.94, 43.93], [-10.41, -8.81, 43.93], [-4.71, -6.98, 43.91], [-2.57, -6.95, 42.61], [-6.58, -7.07, 42.66], [-8.52, -8.47, 41.61], [-5.03, -8.92, 41.62], [-8.65, -8.71, 39.75], [-4.82, -8.71, 39.75], [-2.95, -8.34, 39.72], [-5.29, -6.83, 39.75], [-6.79, -8.97, 39.41], [-8.47, -6.82, 39.31], [-6.71, -6.91, 37.57], [-6.67, -10.63, 37.57], [-4.74, -8.52, 37.57], [-8.83, -8.86, 37.57], [-8.46, -6.82, 35.84], [-6.8, -8.98, 35.73], [-4.83, -8.71, 35.38], [-8.66, -8.7, 35.32], [-5.3, -6.83, 35.39], [-2.96, -8.31, 35.39], [-5.02, -9.07, 33.53], [-8.43, -8.34, 33.5], [-6.99, -6.76, 32.46], [-2.67, -6.47, 32.47], [-8.66, -6.48, 31.23], [-6.2, -8.12, 31.06], [-1.22, -3.43, 56.65], [-6.39, -4.71, 56.66], [-4.27, -1.27, 55.61], [-4.83, -5.46, 55.57], [-2.47, -2.66, 54.24], [-3.34, -7.29, 54.24], [-2.88, -3.08, 52.45], [-2.93, -6.85, 52.46], [-4.87, -2.76, 52.51], [-3.33, -4.95, 52.55], [-8.72, -3.3, 51.99], [-6.59, -4.94, 51.92], [-4.79, -5.04, 50.29], [-8.58, -5.02, 50.29], [-2.82, -6.65, 50.29], [-3.07, -3.25, 50.29], [-6.55, -4.96, 48.54], [-8.71, -3.35, 48.45], [-3.36, -4.96, 48.11], [-4.87, -2.73, 48.14], [-2.9, -6.84, 48.1], [-2.9, -3.1, 48.1], [-3.11, -7.05, 46.24], [-2.76, -2.87, 46.24], [-4.66, -5.2, 45.19], [-4.49, -1.33, 45.24], [-2.79, -5.11, 43.94], [-4.65, -3.2, 43.93], [-6.57, -5.07, 43.93], [-8.55, -3.24, 43.91], [-6.41, -3.21, 42.61], [-2.74, -3.33, 42.66], [-4.68, -4.73, 41.61], [-8.87, -5.18, 41.62], [-4.82, -4.97, 39.75], [-8.66, -4.97, 39.75], [-6.79, -4.6, 39.72], [-1.45, -3.09, 39.75], [-2.95, -5.23, 39.41], [-4.63, -3.08, 39.31], [-2.87, -3.17, 37.57], [-2.83, -6.89, 37.57], [-8.58, -4.78, 37.57], [-4.99, -5.12, 37.57], [-4.64, -3.09, 35.87], [-2.96, -5.23, 35.81], [-8.68, -4.95, 35.47], [-4.82, -4.96, 35.41], [-1.45, -3.07, 35.41], [-6.8, -4.6, 35.39], [-9.01, -5.22, 33.59], [-4.51, -4.79, 33.56], [-4.8, -3.3, 31.93], [-8.3, -3.3, 31.74], [-6.58, -4.52, 31.73], [-3.28, -4.95, 31.12]], "largest_force_eV_per_A": 0.075}, "notes_on_the_results": {"warnings": ["The slab of SrBi₂Ta₂O₉ carries a field, by which its levels are put 0.15 eV lower at the interface than in its middle. The values are less sure for that.", "In the slab of SrBi₂Ta₂O₉, the elements' potentials have shifted from the bulk's by amounts that differ by 0.54 eV, and their mean places its edges.", "SrBi₂Ta₂O₉'s bare levels, and so the dipole, are those of its partly filled plane, and may be far from a real surface's. So may the line-up, where the crystals hardly bond.", "The joined cell has rearranged, moving an atom of O in SrBi₂Ta₂O₉ by 2.4 Å, and another search could end elsewhere.", "Alone, the slab of SrBi₂Ta₂O₉ has rearranged, moving an atom of Bi by 2.6 Å. Its bare levels are that slab's, and the work is measured against it.", "In the joined cell, through much of the slab of SrBi₂Ta₂O₉, some distances between neighbours have changed by about 0.4 Å beyond any strain, so it may no longer have the structure that is named."]}, "run_times": ["structure search with the learned potential PET-MAD and D3 (248 atoms): 1,146 s on 16 vCPUs (AMD EPYC).", "r²SCAN+rVV10 potentials and edges of a bulk crystal in our DFT code, 2 runs (20 to 28 atoms): 6 to 16 s each on 16 vCPUs (AMD EPYC).", "HSE06 band edges of a bulk crystal in our DFT code (20 atoms): 18 s on 16 vCPUs (AMD EPYC).", "HSE06 band edges of a bulk crystal in our DFT code (28 atoms): 33 s on 60 vCPUs (AMD EPYC).", "r²SCAN+rVV10 relaxation of a slab in our DFT code, 3 runs (80 to 248 atoms): 78 to 641 s each on 16 vCPUs (Intel Xeon).", "r²SCAN+rVV10 single point of a slab in our DFT code, 3 runs (80 to 248 atoms): 100 to 1,032 s each on 16 vCPUs (Intel Xeon)."]}